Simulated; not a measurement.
{"formula": "Y4GeTe4", "space_group": "C2/m", "property": "Bader charges", "method": {"name": "r²SCAN+rVV10, with Bader's analysis of the density", "program": "our DFT code", "known_error": "In our tests on over 100 crystals, our DFT code's and VASP's mean charges of an element differed by 0.01 e in the median, and by about 0.3 e at most, in perchlorates, where our DFT code's match a calculation with all the electrons."}, "notes": ["Sites are numbered by element in the order of the structure's list, and are given only where an element's atoms differ by 0.05 e or more.", "A Bader charge is not an oxidation state: in a salt it's usually smaller, and in an alloy it also counts how the atoms share the space.", "Our own script averages the atoms' charges, and gives any maximum of the density on a bond between two like atoms of a non-metal or metalloid to those atoms.", "Electrons between the atoms, as in an electride, count as an atom's unless the density has a maximum there.", "The values leave out spin–orbit coupling."], "caution": "The crystal's structure or ground state is in some doubt; see the notes after the results.", "values": {"mean_charges_e": {"Y": 1.8, "Ge": -2.11, "Te": -1.27}, "charges_of_unlike_sites_e": {"Te1": -1.32, "Te2": -1.23}, "mean_basin_volumes_Å3": {"Y": 16.4, "Ge": 36.9, "Te": 44.3}}, "structure": {"cell": {"a": 14.326, "b": 4.29, "c": 10.53, "beta": 120.02}, "sites": [["Y", "4i", 0.1922, 0, 0.2917], ["Y", "4i", 0.4102, 0, 0.0944], ["Ge", "2a", 0, 0, 0], ["Te", "4i", 0.1945, 0, 0.7979], ["Te", "4i", 0.3987, 0, 0.5952]], "relaxed_in": "r²SCAN+rVV10", "starting_structure": "a guess, made by putting other elements into another crystal's structure, and relaxing or resizing it with learned potentials"}, "ground_state": {"method": "r²SCAN+rVV10", "program": "our DFT code", "energy_above_hull_meV_per_atom": 0, "magnetic_order": "none"}, "notes_on_the_results": {"notes": ["The remaining notes are on the crystal's structure and ground state.", "The ground state's bands, in r²SCAN+rVV10, touch or overlap only slightly, and that functional can close a real gap."]}, "run_times": {"this_property": ["Our DFT code, r²SCAN+rVV10 single point with Bader charges (9 atoms, 300 k-points): 17 s on 16 vCPUs (AMD EPYC)."]}}